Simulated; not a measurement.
{"formula": "Cs3YSb2", "space_group": "Ibam", "property": "Bader charges", "method": {"name": "r²SCAN+rVV10, with Bader's analysis of the density", "program": "our DFT code", "known_error": "In our tests on over 100 crystals, our DFT code's and VASP's mean charges of an element differed by 0.01 e in the median, and by about 0.3 e at most, in perchlorates, where our DFT code's match a calculation with all the electrons."}, "notes": ["A Bader charge is not an oxidation state: in a salt it's usually smaller, and in an alloy it also counts how the atoms share the space.", "Our own script averages the atoms' charges, and gives any maximum of the density on a bond between two like atoms of a non-metal or metalloid to those atoms.", "The values leave out spin–orbit coupling.", "The remaining notes are on the crystal's structure and ground state.", "Without spin–orbit coupling, a narrow gap in r²SCAN+rVV10 of a compound of Sb, Te, Hg or Tl can be too wide as well as too narrow."], "structure": {"cell": {"a": 8.988, "b": 16.967, "c": 7.76}, "sites": [["Cs", "4a", 0, 0, 0.25], ["Cs", "8j", 0.2299, 0.3186, 0], ["Y", "4b", 0.5, 0, 0.25], ["Sb", "8j", 0.1851, 0.5971, 0]], "relaxed_in": "r²SCAN+rVV10", "starting_structure": "a guess, made by putting other elements into another crystal's structure, and relaxing or resizing it with learned potentials"}, "values": {"mean_charges_e": {"Cs": 0.7, "Y": 1.66, "Sb": -1.87}, "mean_basin_volumes_Å3": {"Cs": 44.4, "Y": 19.8, "Sb": 65.8}}, "ground_state": {"method": "r²SCAN+rVV10", "program": "our DFT code", "energy_above_hull_meV_per_atom": 20, "magnetic_order": "none"}, "notes_on_the_results": {"notes": ["The basins leave out 4% of the cell, where the density is under 0.001 electrons per bohr³."]}, "run_times": {"this_property": ["Our DFT code, r²SCAN+rVV10 single point with Bader charges (12 atoms, 75 k-points): 2.3 min on 4 vCPUs (Intel Xeon)."]}}